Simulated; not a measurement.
{"formula": "CaTi2O5", "space_group": "C2", "property": "band gap", "method": {"name": "HSE06, without phonons or spin–orbit coupling, but for the values that name the coupling", "program": "dft", "known_error": "In our tests on 25 oxides of early transition metals to which it gave 2 to 4 eV, HSE06 missed the measured gap, mostly an edge of absorption, by 0.4 eV on average, and was usually too wide."}, "notes": ["Coordinates of k are in the reciprocal axes of the conventional cell."], "structure": {"cell": {"a": 16.836, "b": 3.795, "c": 9.074, "beta": 100.66}, "sites": [["Ca", "2a", 0, 0, 0], ["Ca", "4c", 0.1613, 0.9964, 0.5229], ["Ti", "4c", 0.0404, 0.5142, 0.7061], ["Ti", "4c", 0.1551, 0.494, 0.1916], ["Ti", "4c", 0.2075, 0.4923, 0.8706], ["O", "2b", 0, 0.494, 0.5], ["O", "4c", 0.0448, 0.993, 0.7195], ["O", "4c", 0.0447, 0.4928, 0.1776], ["O", "4c", 0.1135, 0.4931, 0.9359], ["O", "4c", 0.1568, 0.4947, 0.6751], ["O", "4c", 0.1696, 0.9937, 0.1654], ["O", "4c", 0.1956, 0.4951, 0.3889], ["O", "4c", 0.2376, 0.993, 0.8936]], "relaxed_in": "r²SCAN", "starting_structure": "a guess, made by putting other elements into another crystal's structure, and relaxing or resizing it with learned potentials"}, "values": {"band_gap_eV": 3.61, "gap_type": "indirect", "valence_top_at": "zone-boundary point k = (0.5, 0.5, −0.5)", "conduction_bottom_at": "zone-boundary point k = (1, 0, −0.5)", "least_direct_gap_eV": 4.3, "least_direct_gap_at": "zone-boundary point k = (1, 0, −0.5)", "band_gap_with_spin_orbit_eV": 3.61}, "ground_state": {"method": "r²SCAN", "program": "dft", "energy_above_hull_meV_per_atom": 44, "band_gap_eV": 2.51, "magnetic_order": "none"}, "notes_on_the_results": {"notes": ["Spin–orbit coupling doesn't change the gap in r²SCAN on this structure, and so is taken not to change HSE06's.", "The remaining notes are on the crystal's structure and ground state.", "The crystal lies 44 meV per atom above another structure of this formula, one built by analogy with a form of CaGe₂O₅, in space group Pbam."]}, "run_times": {"this_property": ["HSE06 single point with band energies (24 atoms, 36 k-points, bands at 3 k-points): 58 s on 16 vCPUs (AMD EPYC).", "r²SCAN+SOC single point with band energies (24 atoms, 36 k-points, with a search for the band edges over many further k-points): 81 s on 16 vCPUs (AMD EPYC).", "Together these used 37 vCPU-minutes.", "Of these, the runs added for a study of the band edges with spin–orbit coupling (methods run: r²SCAN+SOC) used 22 vCPU-minutes.", "A calculation may also rest on runs that weren't added for it."]}}